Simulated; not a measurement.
{"material": "I4₁/a CaWO₄(001) on P2₁/m HfSe₃(001)", "family": "junctions of semiconductors and insulators", "design": {"substrate": "HfSe3", "film": "CaWO4", "fit": 1}, "method": "One abrupt interface between two stoichiometric slabs in vacuum, at 0 K, with the film strained to the substrate. Indices are on the axes of each space group's standard setting. Each crystal was relaxed beforehand in r²SCAN+rVV10 in VASP. The learned potential PET-MAD ranked its faces and endings, and with D3 chose the arrangement, and but for magnetic metals and some other magnets set the film's thinning and inner displacements and each slab's far face, which DFT holds as they are. r²SCAN+rVV10 in our DFT code (PAW, 480 eV, dipole correction) relaxed up to 6 Å on each side of the interface, and the same atoms of each slab alone, for up to three pairs of endings. The values are those of the pair with the highest work of separation less the cost of its two cuts, which is the potential's less what the bare slabs gain in DFT. Band edges are those of the unstrained bulk crystals in HSE06, plus any spin–orbit shift from r²SCAN in VASP, lined up by the atoms' potentials in each slab's middle, and followed to the interface along any field there.", "check_against_measurements": {"summary": "The valence offsets were compared with published measurements on 103 pairs, whatever face was measured, and the conduction offsets on 40, many of them derived from measured gaps. They were 0.91 and 0.93 eV off (root mean square). Half of the valence offsets were within 0.38 eV, but 19 missed by over 1 eV, and the worst by 3.9 eV. Sorted afterwards, those with a face that is said to be made neutral by a partly filled plane, or with a warning of a field, did no better than predicting no change, and those with a gap of over 6 eV were about 1.2 eV off. The work and the dipole are unchecked. About a fifth of the library was added after this comparison: most of its magnets, ordered alloys and semimetals, every crystal of over 24 atoms, and those with Pr, Nd or a noble gas.", "properties": {"valence offset": {"bar": "missed, with a mean error in a change of 0.92 eV, against a bar of 0.35 and 1.76 for predicting no change", "least_change_taken_as_resolved": "0.95 eV"}, "conduction offset": {"bar": "missed, with a mean error in a change of 0.70 eV, against a bar of 0.35 and 1.42 for predicting no change", "least_change_taken_as_resolved": "0.95 eV"}}}, "known_limit": "Our DFT code often warns that a k-mesh, which is shifted off Γ, lacks the crystal's symmetry. For 107 bulk crystals with that warning, the HSE06 gaps were within 0.1 eV of VASP's. Its effect on the slabs is untested.", "warnings": ["Nothing tests how far the two crystals would react in time, or whether this interface could be grown. Other faces, endings or oxygen contents can give very different values."], "substrate": {"formula": "HfSe3", "space_group": "P2_1/m", "lattice_lengths_A": [5.377, 3.723, 9.495], "face": "(001)", "cells_in_the_ending": 1, "outer_planes_before_relaxing": "Se₂, Hf at 1.6 Å, Se at 2.6 Å", "on_the_relaxed_bare_face": "each element's outermost atom lies at a depth of 0.0 Å for Se and 1.6 Å for Hf", "hse06_gap_eV": 0.83, "r2scan_rvv10_gap_without_spin_orbit_coupling_eV": 0.45, "spin_orbit_coupling_included": true, "bare_ionisation_energy_eV": 5.63, "bare_electron_affinity_eV": 4.8}, "film": {"formula": "CaWO4", "space_group": "I4_1/a", "lattice_lengths_A": [5.222, 5.222, 11.258], "face": "(001)", "cells_in_the_ending": 1, "outer_planes_before_relaxing": "O₂, CaW at 1.0 Å, O₂ at 2.0 Å, O₂ at 2.8 Å", "on_the_relaxed_bare_face": "each element's outermost atom lies at a depth of 0.0 Å for O, 1.0 Å for W and 1.0 Å for Ca", "note": "The lattice lengths are the unstrained crystal's, and the bare levels the strained film's.", "hse06_gap_eV": 5.58, "r2scan_rvv10_gap_without_spin_orbit_coupling_eV": 4.54, "spin_orbit_coupling_included": true, "bare_ionisation_energy_eV": 8.6, "bare_electron_affinity_eV": 3.02}, "fit": "3 cells of CaWO₄(001) on 4 of HfSe₃(001), with [110] along [010], in 80.1 Å² and 222 atoms; the film is strained by +0.8% and −2.9% in the plane and +1.1% along its normal", "values": {"valence_offset_eV": -2.61, "conduction_offset_eV": 2.14, "work_of_separation_J_per_m2": 0.31, "shortest_distance_across_A": 3.14, "interface_dipole_eV": 0.36, "alignment": "straddling (type I), with the lower conduction edge in HfSe₃ and the higher valence edge in HfSe₃"}, "standard_errors": {}, "definitions": {"valence_offset_eV": "The film's valence edge less the substrate's.", "conduction_offset_eV": "The film's conduction edge less the substrate's.", "work_of_separation_J_per_m2": "The energy to part the interface into two relaxed slabs, with the film still strained.", "shortest_distance_across_A": "The shortest distance between an atom of the substrate and one of the film.", "interface_dipole_eV": "How far joining raises the film's levels against the substrate's, from where a common vacuum level puts them."}, "search": ["the learned potential PET-MAD, with D3's dispersion, relaxed 32 placings, and has a work of separation of 0.32 J/m² for this one", "HfSe₃ ends, before relaxing and in one cell of its face, in Se₂, Hf at 1.6 Å, Se at 2.6 Å", "CaWO₄ ends, before relaxing and in one cell of its face, in O₂, CaW at 1.0 Å, O₂ at 2.0 Å, O₂ at 2.8 Å"], "other_endings": [], "bonding": "shortest distance across 3.14 Å (O–Se, the film's atom first); contacts within 1.17 times their covalent radii and 0.7 Å of both atoms' shortest: none", "structure": {"cell_A": [[-7.446, 0.0, 0.0], [-3.723, -10.753, 0.0], [0.0, 0.0, 60.48]], "symbols": "Se Se Hf Se Se Hf Se Se Se Se Hf Se Se Hf Se Se Se Se Hf Se Se Hf Se Se Se Se Hf Se Se Hf Se Se Se Se Hf Se Se Hf Se Se Se Se Hf Se Se Hf Se Se Se Se Hf Se Se Hf Se Se Se Se Hf Se Se Hf Se Se Se Se Hf Se Se Hf Se Se Se Se Hf Se Se Hf Se Se Se Se Hf Se Se Hf Se Se Se Se Hf Se Se Hf Se Se O O Ca W O O O O Ca W O O O O Ca W O O O O Ca W O O O O Ca W O O O O Ca W O O O O Ca W O O O O Ca W O O O O Ca W O O O O Ca W O O O O Ca W O O O O Ca W O O O O Ca W O O O O Ca W O O O O Ca W O O O O Ca W O O O O Ca W O O O O Ca W O O O O Ca W O O O O Ca W O O O O Ca W O O", "substrate_atoms": 96, "positions_from_the_learned_potential_A": [[-6.51, -0.21, 6.92], [-6.52, -3.23, 6.94], [-4.66, -4.42, 8.54], [-4.65, -1.73, 9.53], [-6.52, -4.42, 10.51], [-6.52, -1.73, 11.5], [-4.65, -2.92, 13.1], [-4.65, -0.56, 13.13], [-6.52, -4.36, 16.34], [-6.52, -2.0, 16.37], [-4.65, -3.19, 17.97], [-4.65, -0.5, 18.95], [-6.52, -3.19, 19.94], [-6.52, -0.5, 20.92], [-4.65, -1.69, 22.51], [-4.65, -4.71, 22.55], [-6.52, -3.13, 25.76], [-6.52, -0.77, 25.79], [-4.65, -1.96, 27.39], [-4.66, -4.66, 28.36], [-6.51, -1.96, 29.35], [-6.52, -4.66, 30.34], [-4.64, -0.45, 32.02], [-4.67, -3.43, 31.81], [-2.79, -0.21, 6.92], [-2.8, -3.23, 6.94], [-8.38, -4.42, 8.54], [-0.93, -1.73, 9.53], [-2.79, -4.42, 10.51], [-2.79, -1.73, 11.5], [-8.38, -2.92, 13.1], [-0.93, -0.56, 13.13], [-2.79, -4.36, 16.34], [-2.79, -2.0, 16.37], [-8.38, -3.19, 17.97], [-0.93, -0.5, 18.95], [-2.79, -3.19, 19.94], [-2.79, -0.5, 20.92], [-0.93, -1.69, 22.51], [-8.38, -4.71, 22.55], [-2.79, -3.13, 25.76], [-2.79, -0.77, 25.79], [-0.93, -1.96, 27.39], [-8.38, -4.64, 28.36], [-2.79, -1.96, 29.35], [-2.79, -4.65, 30.34], [-0.91, -0.5, 31.82], [-8.39, -3.5, 32.04], [-6.51, -5.59, 6.92], [-6.52, -8.61, 6.94], [-4.66, -9.79, 8.54], [-4.65, -7.1, 9.53], [-6.52, -9.8, 10.51], [-6.52, -7.11, 11.5], [-4.65, -8.3, 13.1], [-4.65, -5.94, 13.13], [-6.52, -9.74, 16.34], [-6.52, -7.38, 16.37], [-4.65, -8.57, 17.97], [-4.65, -5.88, 18.95], [-6.52, -8.57, 19.94], [-6.52, -5.88, 20.92], [-4.65, -7.07, 22.51], [-4.65, -10.08, 22.55], [-6.52, -8.51, 25.76], [-6.52, -6.14, 25.79], [-4.65, -7.34, 27.39], [-4.65, -10.01, 28.37], [-6.51, -7.34, 29.36], [-6.51, -10.03, 30.34], [-4.64, -5.77, 32.01], [-4.66, -8.91, 32.01], [-2.79, -5.59, 6.92], [-10.24, -8.61, 6.94], [-8.38, -9.79, 8.54], [-8.38, -7.1, 9.53], [-10.24, -9.8, 10.51], [-2.79, -7.11, 11.5], [-8.38, -8.3, 13.1], [-8.38, -5.94, 13.13], [-10.24, -9.74, 16.34], [-2.79, -7.38, 16.37], [-8.38, -8.57, 17.97], [-8.38, -5.88, 18.95], [-10.24, -8.57, 19.94], [-2.79, -5.88, 20.92], [-8.38, -7.07, 22.51], [-8.38, -10.08, 22.55], [-10.24, -8.51, 25.76], [-2.79, -6.14, 25.79], [-8.38, -7.34, 27.39], [-8.37, -10.03, 28.37], [-2.8, -7.34, 29.36], [-10.22, -10.02, 30.35], [-8.38, -5.86, 31.88], [-8.37, -8.84, 31.94], [-4.48, -8.67, 53.56], [-1.09, -2.23, 53.56], [-0.92, -0.07, 52.55], [-4.64, -0.07, 52.54], [-6.79, -10.59, 51.67], [-6.22, -0.3, 51.65], [-4.32, -9.29, 50.76], [-1.24, -1.6, 50.75], [-6.5, -1.87, 49.79], [-10.23, -9.04, 49.86], [-3.08, -0.45, 48.83], [-9.92, -10.45, 48.82], [-0.58, -1.51, 47.92], [-4.98, -9.39, 47.92], [-4.64, -0.08, 46.93], [-0.91, -0.08, 46.91], [-10.62, -10.52, 45.93], [-2.37, -0.38, 45.93], [-7.96, -2.18, 45.08], [-5.04, -8.73, 45.07], [-10.22, -9.04, 44.08], [-6.5, -1.87, 44.09], [-6.84, -0.43, 43.09], [-6.16, -10.47, 43.09], [-4.3, -8.68, 42.23], [-1.26, -2.22, 42.22], [-0.92, -0.08, 41.23], [-4.64, -0.08, 41.22], [-6.9, -10.52, 40.24], [-6.1, -0.38, 40.23], [-4.26, -9.35, 39.36], [-1.29, -1.55, 39.36], [-6.51, -1.86, 38.37], [-10.23, -9.03, 38.4], [-3.07, -0.42, 37.41], [-9.95, -10.47, 37.4], [-0.62, -1.6, 36.51], [-4.95, -9.29, 36.51], [-4.63, -0.08, 35.54], [-0.91, -0.07, 35.6], [-10.64, -10.6, 34.61], [-2.35, -0.3, 34.6], [-4.48, -1.5, 53.56], [-4.81, -5.81, 53.56], [-4.64, -3.66, 52.55], [-8.37, -3.66, 52.54], [-6.79, -3.42, 51.67], [-2.49, -3.88, 51.65], [-4.32, -2.12, 50.76], [-4.97, -5.19, 50.75], [-2.78, -5.45, 49.79], [-2.78, -1.87, 49.86], [-6.81, -4.04, 48.83], [-2.48, -3.28, 48.82], [-4.3, -5.1, 47.92], [-4.98, -2.22, 47.92], [-8.36, -3.66, 46.93], [-4.64, -3.66, 46.91], [-3.18, -3.35, 45.93], [-6.1, -3.97, 45.93], [-4.24, -5.76, 45.08], [-5.04, -1.56, 45.07], [-2.78, -1.87, 44.08], [-2.78, -5.45, 44.09], [-3.12, -4.02, 43.09], [-6.16, -3.3, 43.09], [-4.3, -1.51, 42.23], [-4.98, -5.81, 42.22], [-4.64, -3.66, 41.23], [-8.36, -3.66, 41.22], [-6.9, -3.35, 40.24], [-2.37, -3.97, 40.23], [-4.26, -2.18, 39.36], [-5.02, -5.14, 39.35], [-2.78, -5.45, 38.36], [-2.78, -1.86, 38.41], [-6.79, -4.0, 37.4], [-2.5, -3.31, 37.4], [-4.35, -5.19, 36.51], [-4.96, -2.12, 36.51], [-8.39, -3.65, 35.55], [-4.67, -3.66, 35.61], [-3.24, -3.42, 34.6], [-6.11, -3.88, 34.61], [-8.2, -5.09, 53.56], [-8.54, -9.4, 53.56], [-8.37, -7.24, 52.55], [-4.64, -7.24, 52.54], [-3.07, -7.01, 51.67], [-6.22, -7.47, 51.65], [-8.04, -5.71, 50.76], [-8.69, -8.77, 50.75], [-6.5, -9.04, 49.79], [-6.5, -5.45, 49.86], [-3.08, -7.62, 48.83], [-6.2, -6.87, 48.82], [-8.03, -8.68, 47.92], [-8.7, -5.81, 47.92], [-4.64, -7.24, 46.93], [-8.36, -7.24, 46.91], [-6.9, -6.94, 45.93], [-9.82, -7.55, 45.93], [-7.96, -9.35, 45.08], [-8.76, -5.14, 45.07], [-6.5, -5.45, 44.08], [-6.5, -9.04, 44.09], [-6.84, -7.6, 43.09], [-2.44, -6.89, 43.09], [-8.03, -5.1, 42.23], [-8.7, -9.39, 42.22], [-8.36, -7.24, 41.23], [-4.64, -7.24, 41.22], [-3.18, -6.94, 40.24], [-6.1, -7.55, 40.23], [-7.98, -5.77, 39.35], [-8.74, -8.72, 39.34], [-6.51, -9.03, 38.36], [-6.5, -5.45, 38.4], [-3.07, -7.58, 37.4], [-6.23, -6.9, 37.4], [-8.08, -8.76, 36.48], [-8.67, -5.72, 36.48], [-4.65, -7.24, 35.55], [-8.38, -7.24, 35.56], [-6.93, -7.03, 34.57], [-9.83, -7.45, 34.57]], "relaxed_positions_A": [[-6.51, -0.21, 6.92], [-6.52, -3.23, 6.94], [-4.66, -4.42, 8.54], [-4.65, -1.73, 9.53], [-6.52, -4.42, 10.51], [-6.52, -1.73, 11.5], [-4.65, -2.92, 13.1], [-4.65, -0.56, 13.13], [-6.52, -4.36, 16.34], [-6.52, -2.0, 16.37], [-4.65, -3.19, 17.97], [-4.65, -0.5, 18.95], [-6.52, -3.19, 19.94], [-6.52, -0.5, 20.92], [-4.65, -1.69, 22.51], [-4.65, -4.71, 22.55], [-6.52, -3.13, 25.76], [-6.52, -0.77, 25.79], [-4.65, -1.96, 27.39], [-4.66, -4.66, 28.36], [-6.52, -1.96, 29.35], [-6.52, -4.66, 30.33], [-4.65, -0.45, 32.01], [-4.66, -3.43, 31.82], [-2.79, -0.21, 6.92], [-2.8, -3.23, 6.94], [-8.38, -4.42, 8.54], [-0.93, -1.73, 9.53], [-2.79, -4.42, 10.51], [-2.79, -1.73, 11.5], [-8.38, -2.92, 13.1], [-0.93, -0.56, 13.13], [-2.79, -4.36, 16.34], [-2.79, -2.0, 16.37], [-8.38, -3.19, 17.97], [-0.93, -0.5, 18.95], [-2.79, -3.19, 19.94], [-2.79, -0.5, 20.92], [-0.93, -1.69, 22.51], [-8.38, -4.71, 22.55], [-2.79, -3.13, 25.76], [-2.79, -0.77, 25.79], [-0.93, -1.96, 27.39], [-8.38, -4.64, 28.36], [-2.79, -1.96, 29.35], [-2.79, -4.65, 30.33], [-0.92, -0.49, 31.83], [-8.38, -3.49, 32.02], [-6.51, -5.59, 6.92], [-6.52, -8.61, 6.94], [-4.66, -9.79, 8.54], [-4.65, -7.1, 9.53], [-6.52, -9.8, 10.51], [-6.52, -7.11, 11.5], [-4.65, -8.3, 13.1], [-4.65, -5.94, 13.13], [-6.52, -9.74, 16.34], [-6.52, -7.38, 16.37], [-4.65, -8.57, 17.97], [-4.65, -5.88, 18.95], [-6.52, -8.57, 19.94], [-6.52, -5.88, 20.92], [-4.65, -7.07, 22.51], [-4.65, -10.08, 22.55], [-6.52, -8.51, 25.76], [-6.52, -6.14, 25.79], [-4.65, -7.34, 27.39], [-4.65, -10.01, 28.36], [-6.51, -7.34, 29.36], [-6.51, -10.02, 30.33], [-4.65, -5.78, 32.02], [-4.66, -8.89, 32.01], [-2.79, -5.59, 6.92], [-10.24, -8.61, 6.94], [-8.38, -9.79, 8.54], [-8.38, -7.1, 9.53], [-10.24, -9.8, 10.51], [-2.79, -7.11, 11.5], [-8.38, -8.3, 13.1], [-8.38, -5.94, 13.13], [-10.24, -9.74, 16.34], [-2.79, -7.38, 16.37], [-8.38, -8.57, 17.97], [-8.38, -5.88, 18.95], [-10.24, -8.57, 19.94], [-2.79, -5.88, 20.92], [-8.38, -7.07, 22.51], [-8.38, -10.08, 22.55], [-10.24, -8.51, 25.76], [-2.79, -6.14, 25.79], [-8.38, -7.34, 27.39], [-8.38, -10.03, 28.37], [-2.8, -7.34, 29.36], [-10.23, -10.02, 30.34], [-8.38, -5.85, 31.9], [-8.37, -8.84, 31.94], [-4.49, -8.66, 53.54], [-1.1, -2.22, 53.54], [-0.93, -0.07, 52.53], [-4.65, -0.07, 52.52], [-6.8, -10.59, 51.65], [-6.22, -0.29, 51.64], [-4.32, -9.29, 50.74], [-1.25, -1.6, 50.73], [-6.51, -1.86, 49.78], [-10.23, -9.03, 49.84], [-3.09, -0.45, 48.81], [-9.93, -10.44, 48.8], [-0.59, -1.51, 47.9], [-4.99, -9.39, 47.9], [-4.65, -0.07, 46.91], [-0.92, -0.07, 46.89], [-10.63, -10.51, 45.91], [-2.38, -0.38, 45.91], [-7.97, -2.17, 45.06], [-5.05, -8.72, 45.05], [-10.23, -9.03, 44.06], [-6.51, -1.86, 44.08], [-6.85, -0.43, 43.07], [-6.17, -10.47, 43.07], [-4.31, -8.68, 42.21], [-1.27, -2.22, 42.2], [-0.92, -0.07, 41.21], [-4.65, -0.07, 41.2], [-6.91, -10.51, 40.22], [-6.11, -0.38, 40.21], [-4.27, -9.33, 39.36], [-1.3, -1.56, 39.36], [-6.51, -1.86, 38.37], [-10.23, -9.03, 38.4], [-3.05, -0.41, 37.4], [-9.97, -10.48, 37.39], [-0.63, -1.61, 36.54], [-4.93, -9.28, 36.54], [-4.64, -0.08, 35.56], [-0.91, -0.07, 35.64], [-10.65, -10.61, 34.63], [-2.34, -0.28, 34.63], [-4.49, -1.5, 53.54], [-4.82, -5.81, 53.54], [-4.65, -3.65, 52.53], [-8.37, -3.65, 52.52], [-6.8, -3.42, 51.65], [-2.5, -3.88, 51.64], [-4.32, -2.12, 50.74], [-4.97, -5.18, 50.73], [-2.79, -5.45, 49.78], [-2.79, -1.86, 49.84], [-6.82, -4.03, 48.81], [-2.48, -3.28, 48.8], [-4.31, -5.09, 47.9], [-4.99, -2.22, 47.9], [-8.37, -3.65, 46.91], [-4.65, -3.65, 46.89], [-3.19, -3.35, 45.91], [-6.11, -3.96, 45.91], [-4.25, -5.76, 45.06], [-5.05, -1.55, 45.05], [-2.78, -1.86, 44.06], [-2.78, -5.45, 44.08], [-3.13, -4.01, 43.07], [-6.17, -3.3, 43.07], [-4.31, -1.51, 42.21], [-4.99, -5.8, 42.2], [-4.65, -3.65, 41.21], [-8.37, -3.65, 41.2], [-6.91, -3.35, 40.22], [-2.38, -3.96, 40.21], [-4.26, -2.16, 39.36], [-5.02, -5.14, 39.36], [-2.78, -5.45, 38.36], [-2.78, -1.86, 38.4], [-6.77, -4.0, 37.4], [-2.52, -3.32, 37.4], [-4.36, -5.2, 36.54], [-4.94, -2.12, 36.54], [-8.38, -3.65, 35.56], [-4.66, -3.66, 35.64], [-3.23, -3.43, 34.63], [-6.1, -3.87, 34.63], [-8.21, -5.08, 53.54], [-8.54, -9.39, 53.54], [-8.37, -7.24, 52.53], [-4.65, -7.24, 52.52], [-3.07, -7.0, 51.65], [-6.22, -7.46, 51.64], [-8.05, -5.7, 50.74], [-8.7, -8.76, 50.73], [-6.51, -9.03, 49.78], [-6.51, -5.45, 49.84], [-3.09, -7.62, 48.81], [-6.21, -6.86, 48.8], [-8.03, -8.68, 47.9], [-8.71, -5.8, 47.9], [-4.65, -7.24, 46.91], [-8.37, -7.24, 46.89], [-6.91, -6.93, 45.91], [-9.83, -7.54, 45.91], [-7.97, -9.34, 45.06], [-8.77, -5.14, 45.05], [-6.51, -5.45, 44.06], [-6.51, -9.03, 44.08], [-6.85, -7.6, 43.07], [-2.45, -6.88, 43.07], [-8.03, -5.09, 42.21], [-8.71, -9.39, 42.2], [-8.37, -7.24, 41.21], [-4.65, -7.24, 41.2], [-3.19, -6.93, 40.22], [-6.11, -7.54, 40.21], [-7.99, -5.75, 39.35], [-8.75, -8.73, 39.35], [-6.51, -9.03, 38.36], [-6.5, -5.45, 38.4], [-3.05, -7.58, 37.39], [-6.24, -6.9, 37.39], [-8.09, -8.77, 36.51], [-8.66, -5.71, 36.51], [-4.65, -7.24, 35.55], [-8.37, -7.24, 35.59], [-6.93, -7.04, 34.6], [-9.82, -7.44, 34.6]], "largest_force_eV_per_A": 0.03}, "run_times": ["structure search with the learned potential PET-MAD and D3 (222 atoms): 337 s on 16 vCPUs (AMD EPYC).", "r²SCAN+rVV10 potentials and edges of a bulk crystal in our DFT code, 2 runs (8 to 12 atoms): 6 to 8 s each on 16 vCPUs (AMD EPYC, Intel Xeon).", "HSE06 band edges of a bulk crystal in our DFT code, 2 runs (8 to 12 atoms): 14 to 15 s each on 16 vCPUs (AMD EPYC).", "r²SCAN+rVV10 relaxation of a slab in our DFT code, 3 runs (96 to 222 atoms): 72 to 1,556 s each on 16 vCPUs (AMD EPYC, Intel Xeon).", "r²SCAN+rVV10 single point of a slab in our DFT code, 3 runs (96 to 222 atoms): 94 to 826 s each on 16 vCPUs (Intel Xeon)."]}